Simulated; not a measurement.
{"material": "P6₃/mmc InGaO₃(0001) on P6₃mc GaN(0001)A", "family": "junctions of semiconductors and insulators", "design": {"substrate": "GaN", "film": "InGaO3", "fit": 1}, "method": "One abrupt interface between two stoichiometric slabs in vacuum, at 0 K, with the film strained to the substrate. Indices are on the axes of each space group's standard setting. Each crystal was relaxed beforehand in r²SCAN+rVV10 in VASP. The learned potential PET-MAD ranked its faces and endings, and with D3 chose the arrangement, and but for magnetic metals and some other magnets set the film's thinning and inner displacements and each slab's far face, which DFT holds as they are. r²SCAN+rVV10 in our DFT code (PAW, 480 eV, dipole correction) relaxed up to 6 Å on each side of the interface, and the same atoms of each slab alone, for up to three pairs of endings. The values are those of the pair with the highest work of separation less the cost of its two cuts, which is the potential's less what the bare slabs gain in DFT. Band edges are those of the unstrained bulk crystals in HSE06, plus any spin–orbit shift from r²SCAN in VASP, lined up by the atoms' potentials in each slab's middle, and followed to the interface along any field there.", "check_against_measurements": {"summary": "The valence offsets were compared with published measurements on 103 pairs, whatever face was measured, and the conduction offsets on 40, many of them derived from measured gaps. They were 0.91 and 0.93 eV off (root mean square). Half of the valence offsets were within 0.38 eV, but 19 missed by over 1 eV, and the worst by 3.9 eV. Sorted afterwards, those with a face that is said to be made neutral by a partly filled plane, or with a warning of a field, did no better than predicting no change, and those with a gap of over 6 eV were about 1.2 eV off. The work and the dipole are unchecked. About a fifth of the library was added after this comparison: most of its magnets, ordered alloys and semimetals, every crystal of over 24 atoms, and those with Pr, Nd or a noble gas.", "properties": {"valence offset": {"bar": "missed, with a mean error in a change of 0.92 eV, against a bar of 0.35 and 1.76 for predicting no change", "least_change_taken_as_resolved": "0.95 eV"}, "conduction offset": {"bar": "missed, with a mean error in a change of 0.70 eV, against a bar of 0.35 and 1.42 for predicting no change", "least_change_taken_as_resolved": "0.95 eV"}}}, "warnings": ["Nothing tests how far the two crystals would react in time, or whether this interface could be grown. Other faces, endings or oxygen contents can give very different values."], "caution": "Some of these results are doubtful; see the notes after them.", "substrate": {"formula": "GaN", "space_group": "P6_3mc", "lattice_lengths_A": [3.182, 3.182, 5.183], "face": "(0001)A", "cells_in_the_ending": 4, "outer_planes_before_relaxing": "N, Ga₄ at 2.0 Å, N₄ at 2.6 Å", "on_the_relaxed_bare_face": "each element's outermost atom lies at a depth of 0.0 Å for N and 1.1 Å for Ga", "hse06_gap_eV": 3.2, "r2scan_rvv10_gap_without_spin_orbit_coupling_eV": 2.32, "spin_orbit_coupling_included": true, "bare_ionisation_energy_eV": 7.56, "bare_electron_affinity_eV": 4.36}, "film": {"formula": "InGaO3", "space_group": "P6_3/mmc", "lattice_lengths_A": [3.322, 3.322, 12.027], "face": "(0001)", "cells_in_the_ending": 2, "outer_planes_before_relaxing": "GaO, O₂ at 2.0 Å", "on_the_relaxed_bare_face": "each element's outermost atom lies at a depth of 0.0 Å for O, 0.8 Å for Ga and 3.3 Å for In", "note": "The lattice lengths are the unstrained crystal's, and the bare levels the strained film's.", "hse06_gap_eV": 3.3, "r2scan_rvv10_gap_without_spin_orbit_coupling_eV": 2.19, "spin_orbit_coupling_included": true, "bare_ionisation_energy_eV": 10.14, "bare_electron_affinity_eV": 6.85}, "fit": "4 cells of InGaO₃(0001) on 4 of GaN(0001)A, with [1-210] along [11-20], in 35.1 Å² and 132 atoms; the film is strained by −4.2% and −4.2% in the plane and +3.8% along its normal", "values": {"valence_offset_eV": -0.39, "conduction_offset_eV": -0.3, "work_of_separation_J_per_m2": 2.84, "shortest_distance_across_A": 1.83, "interface_dipole_eV": 2.2, "alignment": "staggered (type II), with the lower conduction edge in InGaO₃ and the higher valence edge in GaN"}, "standard_errors": {"valence_offset_eV": 0.05, "conduction_offset_eV": 0.05, "interface_dipole_eV": 0.05}, "definitions": {"valence_offset_eV": "The film's valence edge less the substrate's.", "conduction_offset_eV": "The film's conduction edge less the substrate's.", "work_of_separation_J_per_m2": "The energy to part the interface into two relaxed slabs, with the film still strained.", "shortest_distance_across_A": "The shortest distance between an atom of the substrate and one of the film.", "interface_dipole_eV": "How far joining raises the film's levels against the substrate's, from where a common vacuum level puts them.", "standard_errors": "Rough allowances for tied endings, a field in a slab, charge in r²SCAN's bands or a semimetal's gap on the k-mesh. They aren't statistical, and leave out the method's own error."}, "search": ["the learned potential PET-MAD, with D3's dispersion, relaxed 32 placings of 2 pairs of endings, and has a work of separation of 2.75 J/m² for this one", "GaN(0001)A is made neutral by a partly filled outer plane, and ends, before relaxing and in 4 cells of its face, in N, Ga₄ at 2.0 Å, N₄ at 2.6 Å", "InGaO₃(0001) is made neutral by a partly filled outer plane, and ends, before relaxing and in 2 cells of its face, in GaO, O₂ at 2.0 Å"], "other_endings": [], "bonding": "shortest distance across 1.83 Å (O–Ga, the film's atom first); contacts within 1.17 times their covalent radii and 0.7 Å of both atoms' shortest: O–Ga 5.7 per nm² at 1.83 Å, Ga–N 5.7 per nm² at 1.89–1.93 Å", "structure": {"cell_A": [[6.365, 0.0, 0.0], [-3.182, 5.512, 0.0], [0.0, 0.0, 56.0]], "symbols": "N N N Ga Ga Ga Ga N N N N Ga Ga Ga Ga N N N N Ga Ga Ga Ga N N N N Ga Ga Ga Ga N N N N Ga Ga Ga Ga N N N N Ga Ga Ga Ga N N N N Ga Ga Ga Ga N N N N Ga Ga Ga Ga N N N N Ga Ga Ga Ga N Ga O O O In In O O Ga O Ga O O O In In O O Ga O Ga O O O In In O O O Ga Ga O O O In In O O Ga O Ga O O O In In O O Ga O Ga O O O In In O O O Ga", "substrate_atoms": 72, "positions_from_the_learned_potential_A": [[3.21, 3.69, 6.59], [1.59, 0.89, 6.59], [-0.03, 3.69, 6.59], [1.59, 4.34, 7.2], [2.97, 1.96, 7.2], [-1.59, 4.59, 7.14], [0.22, 1.96, 7.2], [1.59, 4.61, 9.13], [3.2, 1.83, 9.13], [-1.59, 4.59, 9.16], [-0.01, 1.83, 9.13], [4.77, 0.92, 9.77], [3.21, 3.69, 9.77], [1.59, 0.89, 9.77], [-0.02, 3.69, 9.77], [4.77, 0.92, 11.72], [3.18, 3.67, 11.72], [1.59, 0.92, 11.72], [-0.0, 3.67, 11.72], [1.59, 4.59, 12.35], [3.18, 1.84, 12.35], [-1.59, 4.59, 12.35], [-0.0, 1.84, 12.35], [1.59, 4.59, 14.31], [3.18, 1.84, 14.31], [-1.59, 4.59, 14.31], [-0.0, 1.84, 14.31], [4.77, 0.92, 14.95], [3.18, 3.67, 14.95], [1.59, 0.92, 14.95], [-0.0, 3.67, 14.95], [4.77, 0.92, 16.9], [3.18, 3.67, 16.9], [1.59, 0.92, 16.9], [-0.0, 3.67, 16.9], [1.59, 4.59, 17.54], [3.18, 1.84, 17.54], [-1.59, 4.59, 17.54], [-0.0, 1.84, 17.54], [1.59, 4.59, 19.49], [3.18, 1.84, 19.49], [-1.59, 4.59, 19.49], [-0.0, 1.84, 19.49], [4.77, 0.92, 20.13], [3.18, 3.67, 20.13], [1.59, 0.92, 20.13], [-0.0, 3.67, 20.13], [4.77, 0.92, 22.08], [3.18, 3.67, 22.08], [1.59, 0.92, 22.08], [-0.0, 3.67, 22.08], [1.59, 4.59, 22.72], [3.18, 1.84, 22.72], [-1.59, 4.59, 22.72], [-0.0, 1.84, 22.72], [1.59, 4.59, 24.69], [3.18, 1.83, 24.67], [-1.6, 4.6, 24.67], [0.0, 1.83, 24.67], [4.77, 0.94, 25.28], [3.2, 3.66, 25.3], [1.59, 0.92, 25.34], [-0.02, 3.67, 25.28], [4.76, 0.93, 27.24], [3.2, 3.66, 27.28], [1.59, 0.91, 27.28], [-0.02, 3.67, 27.24], [1.58, 4.59, 27.6], [3.18, 1.82, 27.96], [-1.58, 4.6, 27.96], [-0.0, 1.83, 27.97], [0.01, 1.84, 29.8], [5.89, 0.27, 48.62], [1.83, 4.45, 49.41], [0.24, 5.38, 46.88], [-3.08, 5.45, 46.91], [3.38, 1.73, 45.87], [1.74, 4.51, 45.64], [0.15, 3.59, 44.59], [3.37, 3.57, 44.68], [0.17, 3.58, 42.64], [3.35, 1.74, 42.64], [3.35, 3.58, 42.64], [1.76, 4.5, 42.64], [0.17, 3.58, 40.65], [3.35, 3.58, 40.65], [3.35, 1.74, 39.52], [1.76, 4.5, 39.52], [0.17, 5.42, 38.39], [-3.01, 5.42, 38.39], [0.17, 5.42, 36.4], [3.35, 1.74, 36.4], [-3.01, 5.42, 36.4], [1.76, 4.5, 36.4], [0.23, 5.38, 34.4], [-3.07, 5.37, 34.37], [3.36, 1.73, 33.39], [1.77, 4.49, 32.97], [0.03, 3.52, 32.15], [3.55, 3.46, 32.09], [3.2, 1.79, 29.79], [-1.46, 2.68, 30.75], [1.11, 3.02, 48.62], [0.24, 1.69, 49.41], [-1.35, 2.62, 46.88], [1.7, 2.7, 46.91], [-1.39, 4.48, 45.87], [0.15, 1.75, 45.64], [4.93, 0.83, 44.59], [1.77, 0.82, 44.68], [4.94, 0.82, 42.64], [-1.42, 4.5, 42.64], [1.76, 0.82, 42.64], [0.17, 1.74, 42.64], [4.94, 0.82, 40.65], [1.76, 0.82, 40.65], [-1.42, 4.5, 39.52], [0.17, 1.74, 39.52], [-1.42, 2.66, 38.39], [1.76, 2.66, 38.39], [-1.42, 2.66, 36.4], [-1.42, 4.5, 36.4], [1.76, 2.66, 36.4], [0.17, 1.74, 36.4], [-1.43, 2.66, 34.49], [1.77, 2.73, 34.37], [-1.41, 4.49, 33.39], [0.15, 1.75, 33.39], [4.93, 0.98, 32.15], [1.74, 0.83, 32.23], [-1.54, 4.6, 29.79], [1.56, 0.93, 30.41]], "relaxed_positions_A": [[3.21, 3.69, 6.59], [1.59, 0.89, 6.59], [-0.03, 3.69, 6.59], [1.59, 4.34, 7.2], [2.97, 1.96, 7.2], [-1.59, 4.59, 7.14], [0.22, 1.96, 7.2], [1.59, 4.61, 9.13], [3.2, 1.83, 9.13], [-1.59, 4.59, 9.16], [-0.01, 1.83, 9.13], [4.77, 0.92, 9.77], [3.21, 3.69, 9.77], [1.59, 0.89, 9.77], [-0.02, 3.69, 9.77], [4.77, 0.92, 11.72], [3.18, 3.67, 11.72], [1.59, 0.92, 11.72], [0.0, 3.67, 11.72], [1.59, 4.59, 12.35], [3.18, 1.84, 12.35], [-1.59, 4.59, 12.35], [0.0, 1.84, 12.35], [1.59, 4.59, 14.31], [3.18, 1.84, 14.31], [-1.59, 4.59, 14.31], [0.0, 1.84, 14.31], [4.77, 0.92, 14.95], [3.18, 3.67, 14.95], [1.59, 0.92, 14.95], [0.0, 3.67, 14.95], [4.77, 0.92, 16.9], [3.18, 3.67, 16.9], [1.59, 0.92, 16.9], [0.0, 3.67, 16.9], [1.59, 4.59, 17.54], [3.18, 1.84, 17.54], [-1.59, 4.59, 17.54], [0.0, 1.84, 17.54], [1.59, 4.59, 19.49], [3.18, 1.84, 19.49], [-1.59, 4.59, 19.49], [0.0, 1.84, 19.49], [4.77, 0.92, 20.13], [3.18, 3.67, 20.13], [1.59, 0.92, 20.13], [0.0, 3.67, 20.13], [4.77, 0.92, 22.08], [3.18, 3.67, 22.08], [1.59, 0.92, 22.08], [0.0, 3.67, 22.08], [1.59, 4.59, 22.72], [3.18, 1.84, 22.72], [-1.59, 4.59, 22.72], [0.0, 1.84, 22.72], [1.59, 4.59, 24.68], [3.18, 1.84, 24.67], [-1.6, 4.6, 24.67], [0.0, 1.83, 24.67], [4.77, 0.94, 25.29], [3.2, 3.67, 25.3], [1.59, 0.92, 25.34], [-0.02, 3.67, 25.29], [4.77, 0.93, 27.24], [3.2, 3.67, 27.29], [1.6, 0.91, 27.27], [-0.01, 3.67, 27.24], [1.58, 4.6, 27.62], [3.18, 1.82, 27.96], [-1.58, 4.6, 27.96], [0.0, 1.83, 27.97], [0.01, 1.83, 29.8], [5.88, 0.27, 48.63], [1.83, 4.45, 49.41], [0.24, 5.38, 46.88], [-3.08, 5.45, 46.92], [3.38, 1.73, 45.88], [1.73, 4.51, 45.65], [0.15, 3.59, 44.59], [3.36, 3.57, 44.68], [0.17, 3.58, 42.65], [3.35, 1.74, 42.65], [3.35, 3.58, 42.65], [1.76, 4.5, 42.65], [0.17, 3.58, 40.65], [3.35, 3.58, 40.65], [3.35, 1.74, 39.53], [1.76, 4.5, 39.53], [0.17, 5.42, 38.4], [-3.02, 5.42, 38.4], [0.16, 5.42, 36.41], [3.35, 1.74, 36.41], [-3.02, 5.42, 36.41], [1.75, 4.5, 36.41], [0.22, 5.38, 34.4], [-3.08, 5.37, 34.38], [3.35, 1.73, 33.39], [1.76, 4.49, 32.98], [0.03, 3.51, 32.15], [3.55, 3.46, 32.09], [3.21, 1.78, 29.79], [-1.44, 2.67, 30.76], [1.11, 3.02, 48.63], [0.24, 1.69, 49.41], [-1.36, 2.62, 46.88], [1.69, 2.7, 46.92], [-1.4, 4.48, 45.88], [0.14, 1.75, 45.65], [4.92, 0.83, 44.59], [1.77, 0.82, 44.68], [4.94, 0.82, 42.65], [-1.43, 4.5, 42.65], [1.76, 0.82, 42.65], [0.17, 1.74, 42.65], [4.94, 0.82, 40.65], [1.76, 0.82, 40.65], [-1.43, 4.5, 39.53], [0.17, 1.74, 39.53], [-1.43, 2.66, 38.4], [1.76, 2.66, 38.4], [-1.43, 2.66, 36.41], [-1.43, 4.5, 36.41], [1.76, 2.66, 36.41], [0.16, 1.74, 36.41], [-1.43, 2.66, 34.49], [1.76, 2.73, 34.38], [-1.42, 4.49, 33.39], [0.15, 1.75, 33.39], [4.93, 0.97, 32.15], [1.74, 0.83, 32.23], [-1.53, 4.6, 29.79], [1.56, 0.93, 30.41]], "largest_force_eV_per_A": 0.061}, "notes_on_the_results": {"warnings": ["The slab of GaN carries a field, by which its levels are put 0.36 eV lower at the interface than in its middle. The values are less sure for that.", "Alone, the slab of GaN has states deep in its gap, as a face that isn't fully reconstructed does. Its bare levels, the dipole and the work may therefore be far from a real surface's, and so may the line-up where the crystals hardly bond.", "In the slab of InGaO₃, the elements' potentials have shifted from the bulk's by amounts that differ by 0.40 eV, and their mean places its edges.", "InGaO₃'s bare levels, and so the dipole, are those of its partly filled plane, and may be far from a real surface's. So may the line-up, where the crystals hardly bond.", "The joined cell has next to no gap in r²SCAN, so the offsets depend on how the states there are filled.", "The joined cell has rearranged, moving an atom of Ga in InGaO₃ by 1.9 Å, and another search could end elsewhere.", "Alone, the slab of GaN has rearranged, moving an atom of N by 2.0 Å. Its bare levels are that slab's, and the work is measured against it.", "Alone, the slab of InGaO₃ has rearranged, moving an atom of Ga by 1.5 Å. Its bare levels are that slab's, and the work is measured against it."]}, "run_times": ["structure search with the learned potential PET-MAD and D3 (132 atoms): 326 s on 16 vCPUs (AMD EPYC).", "r²SCAN+rVV10 potentials and edges of a bulk crystal in our DFT code, 2 runs (4 to 10 atoms): 6 s each on 16 vCPUs (AMD EPYC, Intel Xeon).", "HSE06 band edges of a bulk crystal in our DFT code, 2 runs (4 to 10 atoms): 8 to 9 s each on 16 vCPUs (AMD EPYC, Intel Xeon).", "r²SCAN+rVV10 relaxation of a slab in our DFT code, 3 runs (60 to 132 atoms): 54 to 272 s each on 16 vCPUs (AMD EPYC).", "r²SCAN+rVV10 single point of a slab in our DFT code, 3 runs (60 to 132 atoms): 30 to 209 s each on 16 vCPUs (AMD EPYC, Intel Xeon)."]}